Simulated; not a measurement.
{"material": "R-3m Tl₂O(0001) on P2₁/c Ca₃WO₆(001)", "family": "junctions of semiconductors and insulators", "design": {"substrate": "Ca3WO6", "film": "Tl2O", "fit": 1}, "method": "One abrupt interface between two stoichiometric slabs in vacuum, at 0 K, with the film strained to the substrate. Indices are on the axes of each space group's standard setting. Each crystal was relaxed beforehand in r²SCAN+rVV10 in VASP. The learned potential PET-MAD ranked its faces and endings, and with D3 chose the arrangement, and but for magnetic metals and some other magnets set the film's thinning and inner displacements and each slab's far face, which DFT holds as they are. r²SCAN+rVV10 in our DFT code (PAW, 480 eV, dipole correction) relaxed up to 6 Å on each side of the interface, and the same atoms of each slab alone, for up to three pairs of endings. The values are those of the pair with the highest work of separation less the cost of its two cuts, which is the potential's less what the bare slabs gain in DFT. Band edges are those of the unstrained bulk crystals in HSE06, plus any spin–orbit shift from r²SCAN in VASP, lined up by the atoms' potentials in each slab's middle, and followed to the interface along any field there.", "check_against_measurements": {"summary": "The valence offsets were compared with published measurements on 103 pairs, whatever face was measured, and the conduction offsets on 40, many of them derived from measured gaps. They were 0.91 and 0.93 eV off (root mean square). Half of the valence offsets were within 0.38 eV, but 19 missed by over 1 eV, and the worst by 3.9 eV. Sorted afterwards, those with a face that is said to be made neutral by a partly filled plane, or with a warning of a field, did no better than predicting no change, and those with a gap of over 6 eV were about 1.2 eV off. The work and the dipole are unchecked. About a fifth of the library was added after this comparison: most of its magnets, ordered alloys and semimetals, every crystal of over 24 atoms, and those with Pr, Nd or a noble gas.", "properties": {"valence offset": {"bar": "missed, with a mean error in a change of 0.92 eV, against a bar of 0.35 and 1.76 for predicting no change", "least_change_taken_as_resolved": "0.95 eV"}, "conduction offset": {"bar": "missed, with a mean error in a change of 0.70 eV, against a bar of 0.35 and 1.42 for predicting no change", "least_change_taken_as_resolved": "0.95 eV"}}}, "known_limit": "Our DFT code often warns that a k-mesh, which is shifted off Γ, lacks the crystal's symmetry. For 107 bulk crystals with that warning, the HSE06 gaps were within 0.1 eV of VASP's. Its effect on the slabs is untested.", "warnings": ["Nothing tests how far the two crystals would react in time, or whether this interface could be grown. Other faces, endings or oxygen contents can give very different values."], "substrate": {"formula": "Ca3WO6", "space_group": "P2_1/c", "lattice_lengths_A": [5.518, 5.811, 9.664], "face": "(001)", "cells_in_the_ending": 1, "outer_planes_before_relaxing": "Ca₂O, O at 0.4 Å, O₂ at 1.7 Å, CaW at 2.2 Å", "on_the_relaxed_bare_face": "each element's outermost atom lies at a depth of 0.0 Å for O, 0.3 Å for Ca and 2.1 Å for W", "hse06_gap_eV": 4.62, "r2scan_rvv10_gap_without_spin_orbit_coupling_eV": 3.63, "spin_orbit_coupling_included": true, "bare_ionisation_energy_eV": 6.13, "bare_electron_affinity_eV": 1.51}, "film": {"formula": "Tl2O", "space_group": "R-3m", "lattice_lengths_A": [3.512, 3.512, 38.201], "face": "(0001)", "cells_in_the_ending": 1, "outer_planes_before_relaxing": "Tl, O at 1.5 Å", "on_the_relaxed_bare_face": "each element's outermost atom lies at a depth of 0.0 Å for Tl and 1.5 Å for O", "note": "The lattice lengths are the unstrained crystal's, and the bare levels the strained film's.", "hse06_gap_eV": 0.96, "r2scan_rvv10_gap_without_spin_orbit_coupling_eV": 0.79, "spin_orbit_coupling_included": true, "bare_ionisation_energy_eV": 5.1, "bare_electron_affinity_eV": 4.14}, "fit": "6 cells of Tl₂O(0001) on 2 of Ca₃WO₆(001), with [10-10] along [010], in 64.1 Å² and 172 atoms; the film is strained by +4.7% and −4.5% in the plane and +0.1% along its normal", "values": {"valence_offset_eV": 1.96, "conduction_offset_eV": -1.7, "work_of_separation_J_per_m2": 0.48, "shortest_distance_across_A": 2.42, "interface_dipole_eV": 0.94, "alignment": "straddling (type I), with the lower conduction edge in Tl₂O and the higher valence edge in Tl₂O"}, "standard_errors": {"valence_offset_eV": 0.03, "conduction_offset_eV": 0.03, "interface_dipole_eV": 0.04}, "definitions": {"valence_offset_eV": "The film's valence edge less the substrate's.", "conduction_offset_eV": "The film's conduction edge less the substrate's.", "work_of_separation_J_per_m2": "The energy to part the interface into two relaxed slabs, with the film still strained.", "shortest_distance_across_A": "The shortest distance between an atom of the substrate and one of the film.", "interface_dipole_eV": "How far joining raises the film's levels against the substrate's, from where a common vacuum level puts them.", "standard_errors": "Rough allowances for tied endings, a field in a slab, charge in r²SCAN's bands or a semimetal's gap on the k-mesh. They aren't statistical, and leave out the method's own error."}, "search": ["the learned potential PET-MAD, with D3's dispersion, relaxed 64 placings of 4 pairs of endings, and has a work of separation of 0.52 J/m² for this one", "Ca₃WO₆ ends, before relaxing and in one cell of its face, in Ca₂O, O at 0.4 Å, O₂ at 1.7 Å, CaW at 2.2 Å", "Tl₂O ends, before relaxing and in one cell of its face, in Tl, O at 1.5 Å"], "other_endings": ["in the same DFT with Tl₂O ending in another arrangement of the same planes, which ranks 0.00 J/m² behind: valence offset +1.91 eV, conduction offset −1.75 eV, dipole +0.86 eV and work of separation 0.48 J/m², with a bare ionisation energy of 5.08 eV for Tl₂O and Tl–O nearest across (its joined cell's furthest atom, of Tl, moved 0.55 Å)", "in the same DFT with Ca₃WO₆ ending in O₂, CaW at 0.6 Å, O₂ at 1.1 Å, Ca₂O at 2.5 Å, which ranks 0.08 J/m² behind: valence offset +2.10 eV, conduction offset −1.55 eV, dipole +0.22 eV and work of separation 0.39 J/m², with a bare ionisation energy of 6.99 eV for Ca₃WO₆ and Tl–O nearest across (its joined cell's furthest atom, of O, moved 0.31 Å)", "another pair of endings ties with the first, in this ranking or in the potential's alone, so its values could have come first"], "bonding": "shortest distance across 2.42 Å (Tl–O, the film's atom first); contacts within 1.17 times their covalent radii and 0.7 Å of both atoms' shortest: Tl–O 1.6 per nm² at 2.42 Å, Tl–Ca 6.2 per nm² at 3.23–3.41 Å", "structure": {"cell_A": [[0.0, 5.811, 0.0], [-11.036, 0.0, 0.0], [0.0, 0.0, 57.6]], "symbols": "O O Ca W O O O Ca Ca O O O Ca W O O O Ca Ca O O O Ca W O O O Ca Ca O O O Ca W O O O Ca Ca O O O Ca W O O O Ca Ca O O O Ca W O O O Ca Ca O O O Ca W O O O Ca Ca O O O Ca W O O O Ca Ca O O O Ca W O O O Ca Ca O O O Ca W O O O Ca Ca O Tl O Tl Tl O Tl Tl O Tl Tl O Tl Tl O Tl Tl O Tl Tl O Tl Tl O Tl Tl O Tl Tl O Tl Tl O Tl Tl O Tl Tl O Tl Tl O Tl Tl O Tl Tl O Tl Tl O Tl Tl O Tl Tl O Tl Tl O Tl Tl O Tl Tl O Tl Tl O Tl Tl O Tl", "substrate_atoms": 100, "positions_from_the_learned_potential_A": [[-4.57, 4.42, 6.98], [-3.88, 1.13, 7.51], [-2.73, 3.07, 7.55], [-5.23, 5.8, 7.95], [-1.32, 4.71, 8.26], [-0.92, 1.49, 8.15], [-4.62, 5.41, 9.62], [-2.45, 0.41, 9.61], [-5.58, 3.16, 9.67], [-3.27, 2.67, 9.86], [-1.72, 4.5, 11.15], [-1.12, 1.84, 11.23], [-5.43, 5.79, 11.74], [-2.68, 2.92, 11.67], [-4.23, 3.92, 12.09], [-3.58, 1.3, 12.25], [-2.03, 3.22, 13.48], [-5.34, 2.56, 13.63], [-2.77, 5.46, 13.72], [-0.55, 0.31, 13.87], [-4.52, 4.21, 15.1], [-3.87, 1.02, 15.26], [-2.69, 2.91, 15.67], [-5.44, 0.0, 15.67], [-1.5, 4.8, 16.07], [-0.85, 1.6, 16.23], [-4.82, 5.5, 17.46], [-2.61, 0.35, 17.61], [-0.03, 3.25, 17.71], [-3.34, 2.59, 17.86], [-1.79, 4.51, 19.09], [-1.14, 1.89, 19.25], [-5.47, 0.0, 19.65], [-2.71, 2.91, 19.65], [-4.28, 3.92, 20.06], [-3.63, 1.3, 20.22], [-2.1, 3.21, 21.46], [-5.38, 2.54, 21.59], [-2.82, 5.46, 21.68], [-0.61, 0.31, 21.85], [-4.63, 4.16, 23.09], [-3.91, 0.98, 23.26], [-2.75, 2.95, 23.72], [-5.52, 5.8, 23.62], [-1.65, 4.87, 24.06], [-0.93, 1.63, 24.26], [-5.0, 5.47, 25.41], [-2.88, 0.49, 25.46], [-10.71, 3.2, 25.44], [-3.52, 2.58, 25.87], [-10.09, 4.42, 6.98], [-9.4, 1.13, 7.51], [-8.24, 3.07, 7.55], [-10.75, 5.8, 7.95], [-6.84, 4.71, 8.26], [-6.44, 1.49, 8.15], [-10.14, 5.41, 9.62], [-7.97, 0.41, 9.61], [-0.07, 3.16, 9.67], [-8.79, 2.67, 9.86], [-7.24, 4.5, 11.15], [-6.63, 1.84, 11.23], [-10.94, 5.79, 11.74], [-8.2, 2.92, 11.67], [-9.75, 3.92, 12.09], [-9.1, 1.3, 12.25], [-7.55, 3.22, 13.48], [-10.86, 2.56, 13.63], [-8.28, 5.46, 13.72], [-6.07, 0.31, 13.87], [-10.04, 4.21, 15.1], [-9.39, 1.02, 15.26], [-8.2, 2.91, 15.67], [-10.96, 0.0, 15.67], [-7.02, 4.8, 16.07], [-6.37, 1.6, 16.23], [-10.33, 5.5, 17.46], [-8.12, 0.35, 17.61], [-5.55, 3.25, 17.71], [-8.86, 2.59, 17.86], [-7.31, 4.51, 19.09], [-6.66, 1.89, 19.25], [-10.99, 0.0, 19.65], [-8.23, 2.91, 19.65], [-9.8, 3.92, 20.06], [-9.15, 1.3, 20.22], [-7.58, 3.24, 21.42], [-10.93, 2.55, 21.59], [-8.34, 5.48, 21.69], [-6.11, 0.29, 21.8], [-10.19, 4.15, 23.14], [-9.48, 1.01, 23.25], [-8.24, 2.93, 23.57], [-0.05, 0.01, 23.69], [-7.14, 4.84, 23.97], [-6.4, 1.63, 24.08], [-10.42, 5.49, 25.42], [-8.3, 0.46, 25.38], [-5.61, 3.23, 25.46], [-8.64, 2.62, 25.73], [-7.08, 1.94, 50.62], [-7.09, 3.87, 49.11], [-5.24, 2.91, 47.59], [-7.08, 3.86, 44.25], [-5.24, 2.89, 42.73], [-7.08, 1.93, 41.22], [-5.24, 0.98, 37.88], [-5.24, 2.92, 36.37], [-7.08, 1.95, 34.85], [-5.18, 2.89, 31.36], [-7.17, 1.97, 30.04], [-7.13, 3.84, 28.51], [-10.76, 1.94, 50.62], [-10.77, 3.87, 49.11], [-8.92, 2.91, 47.59], [-10.76, 3.86, 44.25], [-8.92, 2.89, 42.73], [-10.76, 1.93, 41.22], [-8.92, 0.98, 37.88], [-8.92, 2.92, 36.37], [-10.76, 1.95, 34.85], [-8.91, 2.89, 31.6], [-10.77, 1.88, 30.03], [-10.76, 3.84, 28.61], [-8.92, 4.85, 50.62], [-8.93, 0.97, 49.11], [-7.08, 0.01, 47.59], [-8.92, 0.95, 44.25], [-7.08, 5.79, 42.73], [-8.92, 4.83, 41.22], [-7.08, 3.88, 37.88], [-7.08, 0.02, 36.37], [-8.92, 4.86, 34.85], [-7.09, 5.81, 31.55], [-8.93, 4.7, 29.95], [-8.94, 0.96, 28.58], [-3.4, 1.94, 50.62], [-3.41, 3.87, 49.11], [-1.56, 2.91, 47.59], [-3.4, 3.86, 44.25], [-1.56, 2.89, 42.73], [-3.4, 1.93, 41.22], [-1.56, 0.98, 37.88], [-1.56, 2.92, 36.37], [-3.4, 1.95, 34.85], [-1.62, 2.87, 31.44], [-3.35, 1.89, 29.7], [-3.29, 3.75, 28.06], [-1.56, 4.85, 50.62], [-1.57, 0.97, 49.11], [-10.76, 0.01, 47.59], [-1.56, 0.95, 44.25], [-10.76, 5.79, 42.73], [-1.56, 4.83, 41.22], [-10.76, 3.88, 37.88], [-10.76, 0.02, 36.37], [-1.56, 4.86, 34.85], [-10.7, 5.8, 31.64], [-1.31, 4.89, 30.12], [-1.44, 0.86, 28.51], [-5.24, 4.85, 50.62], [-5.25, 0.97, 49.11], [-3.4, 0.01, 47.59], [-5.24, 0.95, 44.25], [-3.4, 5.79, 42.73], [-5.24, 4.83, 41.22], [-3.4, 3.88, 37.88], [-3.4, 0.02, 36.37], [-5.24, 4.86, 34.85], [-3.4, 5.8, 31.37], [-5.38, 4.92, 30.06], [-5.31, 0.89, 28.42]], "relaxed_positions_A": [[-4.57, 4.42, 6.98], [-3.88, 1.13, 7.51], [-2.73, 3.07, 7.55], [-5.23, 5.8, 7.95], [-1.32, 4.71, 8.26], [-0.92, 1.49, 8.15], [-4.62, 5.41, 9.62], [-2.45, 0.41, 9.61], [-5.58, 3.16, 9.67], [-3.27, 2.67, 9.86], [-1.72, 4.5, 11.15], [-1.12, 1.84, 11.23], [-5.43, 5.79, 11.74], [-2.68, 2.92, 11.67], [-4.23, 3.92, 12.09], [-3.58, 1.3, 12.25], [-2.03, 3.22, 13.48], [-5.34, 2.56, 13.63], [-2.77, 5.46, 13.72], [-0.55, 0.31, 13.87], [-4.52, 4.21, 15.1], [-3.87, 1.02, 15.26], [-2.69, 2.91, 15.67], [-5.44, 0.0, 15.67], [-1.5, 4.8, 16.07], [-0.85, 1.6, 16.23], [-4.82, 5.5, 17.46], [-2.61, 0.35, 17.61], [-0.03, 3.25, 17.71], [-3.34, 2.59, 17.86], [-1.79, 4.51, 19.09], [-1.14, 1.89, 19.25], [-5.47, 0.0, 19.65], [-2.71, 2.91, 19.65], [-4.28, 3.92, 20.06], [-3.63, 1.3, 20.22], [-2.1, 3.21, 21.46], [-5.38, 2.54, 21.57], [-2.81, 5.46, 21.68], [-0.61, 0.3, 21.86], [-4.61, 4.17, 23.06], [-3.9, 0.98, 23.27], [-2.75, 2.95, 23.72], [-5.51, 5.79, 23.61], [-1.63, 4.86, 24.09], [-0.93, 1.62, 24.27], [-4.98, 5.45, 25.4], [-2.88, 0.48, 25.45], [-10.7, 3.2, 25.44], [-3.54, 2.58, 25.87], [-10.09, 4.42, 6.98], [-9.4, 1.13, 7.51], [-8.24, 3.07, 7.55], [-10.75, 5.8, 7.95], [-6.84, 4.71, 8.26], [-6.44, 1.49, 8.15], [-10.14, 5.41, 9.62], [-7.97, 0.41, 9.61], [-0.07, 3.16, 9.67], [-8.79, 2.67, 9.86], [-7.24, 4.5, 11.15], [-6.63, 1.84, 11.23], [-10.94, 5.79, 11.74], [-8.2, 2.92, 11.67], [-9.75, 3.92, 12.09], [-9.1, 1.3, 12.25], [-7.55, 3.22, 13.48], [-10.86, 2.56, 13.63], [-8.28, 5.46, 13.72], [-6.07, 0.31, 13.87], [-10.04, 4.21, 15.1], [-9.39, 1.02, 15.26], [-8.2, 2.91, 15.67], [-10.96, 0.0, 15.67], [-7.02, 4.8, 16.07], [-6.37, 1.6, 16.23], [-10.33, 5.5, 17.46], [-8.12, 0.35, 17.61], [-5.55, 3.25, 17.71], [-8.86, 2.59, 17.86], [-7.31, 4.51, 19.09], [-6.66, 1.89, 19.25], [-10.99, 0.0, 19.65], [-8.23, 2.91, 19.65], [-9.8, 3.92, 20.06], [-9.15, 1.3, 20.22], [-7.58, 3.24, 21.42], [-10.93, 2.55, 21.58], [-8.34, 5.48, 21.69], [-6.12, 0.29, 21.8], [-10.18, 4.15, 23.15], [-9.47, 1.01, 23.26], [-8.22, 2.91, 23.56], [-0.04, 0.01, 23.7], [-7.13, 4.83, 23.97], [-6.4, 1.62, 24.09], [-10.4, 5.49, 25.42], [-8.28, 0.46, 25.39], [-5.64, 3.23, 25.48], [-8.63, 2.62, 25.74], [-7.05, 1.99, 50.58], [-7.06, 3.92, 49.07], [-5.21, 2.97, 47.56], [-7.05, 3.91, 44.21], [-5.21, 2.94, 42.7], [-7.05, 1.98, 41.19], [-5.21, 1.03, 37.84], [-5.21, 2.97, 36.33], [-7.05, 2.0, 34.82], [-5.16, 2.88, 31.32], [-7.16, 2.0, 30.05], [-7.12, 3.85, 28.49], [-10.73, 1.99, 50.58], [-10.74, 3.92, 49.07], [-8.89, 2.97, 47.56], [-10.73, 3.91, 44.21], [-8.89, 2.94, 42.7], [-10.73, 1.98, 41.19], [-8.89, 1.03, 37.84], [-8.89, 2.97, 36.33], [-10.73, 2.0, 34.82], [-8.89, 2.91, 31.58], [-10.73, 1.88, 30.03], [-10.75, 3.85, 28.6], [-8.89, 4.9, 50.58], [-8.9, 1.02, 49.07], [-7.05, 0.06, 47.56], [-8.89, 1.01, 44.21], [-7.05, 5.85, 42.7], [-8.89, 4.89, 41.19], [-7.05, 3.94, 37.84], [-7.05, 0.07, 36.33], [-8.89, 4.91, 34.82], [-7.08, 5.81, 31.53], [-8.92, 4.7, 29.91], [-8.93, 0.98, 28.57], [-3.37, 1.99, 50.58], [-3.38, 3.92, 49.07], [-1.53, 2.97, 47.56], [-3.37, 3.91, 44.21], [-1.53, 2.94, 42.7], [-3.37, 1.98, 41.19], [-1.53, 1.03, 37.84], [-1.53, 2.97, 36.33], [-3.37, 2.0, 34.82], [-1.62, 2.87, 31.41], [-3.33, 1.91, 29.67], [-3.26, 3.72, 27.99], [-1.53, 4.9, 50.58], [-1.54, 1.02, 49.07], [-10.73, 0.06, 47.56], [-1.53, 1.01, 44.21], [-10.73, 5.85, 42.7], [-1.53, 4.89, 41.19], [-10.73, 3.94, 37.84], [-10.73, 0.07, 36.33], [-1.53, 4.91, 34.82], [-10.68, 5.81, 31.62], [-1.28, 4.9, 30.13], [-1.43, 0.85, 28.5], [-5.21, 4.9, 50.58], [-5.22, 1.02, 49.07], [-3.37, 0.06, 47.56], [-5.21, 1.01, 44.21], [-3.37, 5.85, 42.7], [-5.21, 4.89, 41.19], [-3.37, 3.94, 37.84], [-3.37, 0.07, 36.33], [-5.21, 4.91, 34.82], [-3.39, 5.79, 31.35], [-5.38, 4.93, 30.05], [-5.29, 0.88, 28.41]], "largest_force_eV_per_A": 0.072}, "run_times": ["structure search with the learned potential PET-MAD and D3 (172 atoms): 408 s on 16 vCPUs (Intel Xeon).", "r²SCAN+rVV10 potentials and edges of a bulk crystal in our DFT code, 2 runs (6 to 20 atoms): 10 to 14 s each on 16 vCPUs (Intel Xeon).", "HSE06 band edges of a bulk crystal in our DFT code (20 atoms): 14 s on 60 vCPUs (Intel Xeon).", "HSE06 band edges of a bulk crystal in our DFT code (6 atoms): 8 s on 16 vCPUs (AMD EPYC).", "r²SCAN+rVV10 relaxation of a slab in our DFT code, 7 runs (72 to 172 atoms): 46 to 1,424 s each on 16 vCPUs (AMD EPYC, Intel Xeon).", "r²SCAN+rVV10 single point of a slab in our DFT code, 7 runs (72 to 172 atoms): 31 to 325 s each on 16 vCPUs (AMD EPYC, Intel Xeon)."]}